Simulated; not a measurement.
{"series": "Reactions of CuI in the gas: abstraction at Cu–I", "what_changes": "the other molecule", "about": "These values are gathered from the members' own records, and the series may have further members that aren't given here. A pair of members is compared in the methods that have both. The methods disagree on it if two put it in opposite orders, each by more than any stated margin, and it's otherwise too close to tell if one is within that margin. Signs are counted likewise. A percentage is null where the mean size is within the margin. Agreement between methods doesn't show that they're right.", "quantities": [{"quantity": "the reaction's enthalpy at 298 K, in kJ/mol", "methods_and_checks": ["Single points in def2-TZVPD in PySCF, on ωB97X-D3(BJ) structures (or in a few cases ωB97X-V's) that the learned potential OrbMol-v2 proposed, with harmonic thermal terms. Each is one reaction of free molecules in the gas, which was listed by rule, and the pair may react faster in another way. Against measurements on small molecules, ωB97M-V missed three of our five marks. Its reaction enthalpies are off by 7 kJ/mol on average (8%) in 27 cases with no transition metal, which passed, and by 20 (24%) in 14 with one, which missed. Its 16 rates of abstraction are off threefold on average, which passed. Its 12 other rates are off twentyfold, and their changes between like cases by 106%, which missed. The worst are its only two of transition metals: Ti(NMe2)4 with NH3 is ten million times too slow, for no known reason, and Fe(CO)4 with H2, which changes spin, 20,000 times too fast. Its 20 activation energies are off by 7 kJ/mol (42%), which missed. In that order CCSD(T), which lacks that Ti case, is off by 6%, 16%, elevenfold, eightfold and 21%. Four more cases have no calculated rate. Nearly all the rates are of silanes and germanes, and none is of Mo, W, Ru, Rh or Ir, nor of an exchange between centres, a silylation, an addition to an oxo or a transfer of O."], "members": [{"member": "CuI + CH3 → Cu + CH3I", "ωB97M-V": 39.8, "PW6B95-D3(BJ)": 29.1, "PBE0-D3(BJ)": 30.4, "r²SCAN-D4": 52.7}, {"member": "CuI + H → Cu + HI", "note": "Its own record has doubts.", "ωB97M-V": -19.5, "PW6B95-D3(BJ)": -27.9, "PBE0-D3(BJ)": -24.4, "r²SCAN-D4": -20.9}, {"member": "CuI + SiCl3 → Cu + SiCl3I", "note": "Its own record has doubts.", "ωB97M-V": -30.5, "PW6B95-D3(BJ)": -31.4, "PBE0-D3(BJ)": -32.3, "r²SCAN-D4": -16.6}, {"member": "CuI + SiH3 → Cu + SiH3I", "note": "Its own record has doubts.", "ωB97M-V": -36.3, "PW6B95-D3(BJ)": -42.6, "PBE0-D3(BJ)": -40.7, "r²SCAN-D4": -26.2}], "agreement": {"margin": 4.0, "all methods": {"on_each_member's_sign": {"agree": 4, "disagree": 0}, "on_each_pair's_order": {"agree": 5, "disagree": 1}}, "PW6B95-D3(BJ) against ωB97M-V": {"on_each_member's_sign": {"agree": 4, "disagree": 0}, "on_each_pair's_order": {"agree": 5, "disagree": 0, "too_close_to_tell": 1}, "mean_difference": -6.57, "mean_absolute_difference_as_percent_of_the_mean_size": 20.9, "mean_absolute_difference_in_changes_between_members_as_percent_of_their_mean_size": 13.2}, "PBE0-D3(BJ) against ωB97M-V": {"on_each_member's_sign": {"agree": 4, "disagree": 0}, "on_each_pair's_order": {"agree": 6, "disagree": 0}, "mean_difference": -5.12, "mean_absolute_difference_as_percent_of_the_mean_size": 16.3, "mean_absolute_difference_in_changes_between_members_as_percent_of_their_mean_size": 9.7}, "r²SCAN-D4 against ωB97M-V": {"on_each_member's_sign": {"agree": 4, "disagree": 0}, "on_each_pair's_order": {"agree": 5, "disagree": 1}, "mean_difference": 8.88, "mean_absolute_difference_as_percent_of_the_mean_size": 30.4, "mean_absolute_difference_in_changes_between_members_as_percent_of_their_mean_size": 20.4}}}, {"quantity": "the enthalpy of the fastest path's highest saddle over the free reactants at 298 K, in kJ/mol", "methods_and_checks": ["Single points in def2-TZVPD in PySCF, on ωB97X-D3(BJ) structures (or in a few cases ωB97X-V's) that the learned potential OrbMol-v2 proposed, with harmonic thermal terms. Each is one reaction of free molecules in the gas, which was listed by rule, and the pair may react faster in another way. Against measurements on small molecules, ωB97M-V missed three of our five marks. Its reaction enthalpies are off by 7 kJ/mol on average (8%) in 27 cases with no transition metal, which passed, and by 20 (24%) in 14 with one, which missed. Its 16 rates of abstraction are off threefold on average, which passed. Its 12 other rates are off twentyfold, and their changes between like cases by 106%, which missed. The worst are its only two of transition metals: Ti(NMe2)4 with NH3 is ten million times too slow, for no known reason, and Fe(CO)4 with H2, which changes spin, 20,000 times too fast. Its 20 activation energies are off by 7 kJ/mol (42%), which missed. In that order CCSD(T), which lacks that Ti case, is off by 6%, 16%, elevenfold, eightfold and 21%. Four more cases have no calculated rate. Nearly all the rates are of silanes and germanes, and none is of Mo, W, Ru, Rh or Ir, nor of an exchange between centres, a silylation, an addition to an oxo or a transfer of O."], "members": [{"member": "CuI + CH3 → Cu + CH3I", "ωB97M-V": 33.4, "PW6B95-D3(BJ)": 7.7, "PBE0-D3(BJ)": 7.1, "r²SCAN-D4": 4.4}, {"member": "CuI + H → Cu + HI", "note": "Its own record has doubts.", "ωB97M-V": -38.6, "PW6B95-D3(BJ)": -54.8, "PBE0-D3(BJ)": -56.2, "r²SCAN-D4": -69.9}, {"member": "CuI + SiCl3 → Cu + SiCl3I", "note": "Its own record has doubts.", "ωB97M-V": -29.7, "PW6B95-D3(BJ)": -42.1, "PBE0-D3(BJ)": -41.5, "r²SCAN-D4": -51.2}, {"member": "CuI + SiH3 → Cu + SiH3I", "note": "Its own record has doubts.", "ωB97M-V": -41.7, "PW6B95-D3(BJ)": -56.7, "PBE0-D3(BJ)": -57.2, "r²SCAN-D4": -73.1}], "agreement": {"margin": 4.0, "all methods": {"on_each_member's_sign": {"agree": 4, "disagree": 0}, "on_each_pair's_order": {"agree": 5, "disagree": 0, "too_close_to_tell": 1}}, "PW6B95-D3(BJ) against ωB97M-V": {"on_each_member's_sign": {"agree": 4, "disagree": 0}, "on_each_pair's_order": {"agree": 5, "disagree": 0, "too_close_to_tell": 1}, "mean_difference": -17.3, "mean_absolute_difference_as_percent_of_the_mean_size": 48.3, "mean_absolute_difference_in_changes_between_members_as_percent_of_their_mean_size": 17.5}, "PBE0-D3(BJ) against ωB97M-V": {"on_each_member's_sign": {"agree": 4, "disagree": 0}, "on_each_pair's_order": {"agree": 5, "disagree": 0, "too_close_to_tell": 1}, "mean_difference": -17.8, "mean_absolute_difference_as_percent_of_the_mean_size": 49.7, "mean_absolute_difference_in_changes_between_members_as_percent_of_their_mean_size": 19.5}, "r²SCAN-D4 against ωB97M-V": {"on_each_member's_sign": {"agree": 4, "disagree": 0}, "on_each_pair's_order": {"agree": 5, "disagree": 0, "too_close_to_tell": 1}, "mean_difference": -28.3, "mean_absolute_difference_as_percent_of_the_mean_size": 78.9, "mean_absolute_difference_in_changes_between_members_as_percent_of_their_mean_size": 13.7}}}]}